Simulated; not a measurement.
{"formula": "Ta3MnAl2C", "space_group": "Fd-3m", "property": "plasma frequency and Fermi velocity", "method": {"name": "r²SCAN", "program": "The DFT code and BoltzTraP2 26.3.1", "known_error": "In our tests on 28 metals, its plasma frequencies missed the measured ones by 13% in the median and were mostly too high, most of all in the magnets Fe and FeSn, at 1.7 and 2.6 times the measured."}, "notes": ["BoltzTraP2 interpolated the bands from 56 irreducible k-points. The sums over the Fermi surface are at 300 K, without spin–orbit coupling. The plasma frequency is Drude's, unscreened. All electrons are taken to have one mean free path λ, which isn't calculated. Correlations that make electrons heavier are left out.", "These are the figures of the magnetic order that is given, and can change much with that order.", "The remaining notes are on the crystal's structure and ground state.", "r²SCAN can give a metal moments that are too large, or that the real one lacks, and can choose the wrong order."], "caution": "The crystal's structure or ground state is in some doubt; see the notes after the results.", "structure": {"origin_choice": 2, "cell": {"a": 11.657}, "sites": [["Ta", "48f", 0.4346, 0.125, 0.125], ["Mn", "16c", 0, 0, 0], ["Al", "32e", 0.209, 0.209, 0.209], ["C", "16d", 0.5, 0.5, 0.5]], "relaxed_in": "r²SCAN", "starting_structure": "a guess, made by putting other elements into another crystal's structure, and relaxing or resizing it with learned potentials"}, "values": {"plasma_frequency_eV": 2.04, "rms_fermi_velocity_1e5_m_per_s": 3.01, "resistivity_times_mean_free_path_1e-16_ohm_m2": 38.6, "spin_polarisation_of_current_percent": 3}, "ground_state": {"method": "r²SCAN", "program": "dft", "energy_above_hull_meV_per_atom": 0, "magnetic_order": "ferromagnetic", "kind_of_order_is_decided_in_this_method": false}, "notes_on_the_results": {"notes": ["The mean plasma frequency is 1.46 eV for the majority spin and 1.42 eV for the minority spin, which add in squares. In these sums the two spins have 0.17 and 0.08 states per eV and atom, with root-mean-square velocities of 2.61 and 3.70 × 10⁵ m/s. With one relaxation time, the current's spin polarisation is 3%, in favour of the majority spin.", "The remaining notes are on the crystal's structure and ground state.", "The magnetic order is undecided, since the lowest states are too close to rank with confidence."]}, "run_times": {"this_property": ["r²SCAN single point with band energies, 5 runs (28 atoms, 6×6×6 k-mesh, spin-polarised): from 10 s (bands at 16 k-points) to 57 s (bands at 320 k-points) on 16 vCPUs, summing to 3.0 min.", "BoltzTraP2, band interpolation and Boltzmann transport, 3 runs (28 atoms): from 4 s (20 bands, 16 irreducible k-points) to 5 s (21 bands, 56 irreducible k-points) on 4 vCPUs (Intel Xeon), summing to 13 s.", "Together these used 48 vCPU-minutes."]}}